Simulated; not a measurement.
{"formula": "Au2F5", "space_group": "P-1", "property": "orbital make-up of the electronic states", "method": {"name": "r²SCAN, with Löwdin's projections of the states", "program": "our DFT code", "known_error": "In our tests on 61 crystals, our DFT code and VASP agreed within 0.05 eV on a centre and 1 point on a share nine times in ten, but another choice of orbitals often changes a share by 10 to 60% of itself, and typically moves a centre by 0.1 eV, or by 0.3 for an early metal's d and 0.7 for a metal's p."}, "notes": ["Our DFT code projects the states on free atoms' orbitals, made orthogonal by Löwdin's method, and our own script averages over energy, so counts and shares are approximate.", "A shell's centre is the mean energy of the middle 80% of its filled states, over all its element's atoms, and its marks are the means around their 10% and 90% points. Its count includes its share of the bonds, so a formally empty shell has one too.", "What a shell has below the lowest energy that is counted, as in the 2s bands of N, O and F, is left out, so its count can be short.", "Energies are from the valence-band top, and states are counted down to −12 eV. A shell may have gaps between its marks, so its centre is a mean and needn't be a level. Weight in a distant band can pull a mark far out, and the centre too.", "The shares of the highest filled and the lowest empty state are means over any states that are degenerate with them. Those within 0.3 eV can differ, since a flatter band nearby can outweigh that state.", "The rest of the states lies in shells that aren't named, such as most elements' outer s, or in no orbital, as between the atoms. Most metals' empty p shells aren't projected on, so their neighbours' counts and shares take in part of that weight.", "These states are calculated without spin–orbit coupling, which would split Au 5d.", "The remaining notes are on the crystal's structure and ground state.", "r²SCAN can choose the wrong magnetic order, or give one to a crystal that really has none."], "caution": "The crystal's structure or ground state is in some doubt; see the notes after the results.", "values": {"filled_shells": {"Au 5d": {"electrons_per_atom": 8.9, "centre_eV": -3.03, "lower_mark_eV": -6.6, "upper_mark_eV": -1.0}, "F 2p": {"electrons_per_atom": 5.6, "centre_eV": -4.21, "lower_mark_eV": -6.8, "upper_mark_eV": -1.6}}, "shares_within_0.3_eV_of_the_valence_band_top_percent": {"Au 5d": 58, "F 2p": 36, "the rest": 6}, "shares_within_0.3_eV_of_the_conduction_band_bottom_percent": {"Au 5d": 58, "F 2p": 33, "the rest": 9}, "shares_of_the_highest_filled_state_percent": {"Au 5d": 54, "F 2p": 39, "the rest": 7}, "shares_of_the_lowest_empty_state_percent": {"Au 5d": 57, "F 2p": 33, "the rest": 10}}, "structure": {"cell": {"a": 5.16, "b": 7.673, "c": 11.523, "alpha": 91.6, "beta": 91.29, "gamma": 68.69}, "sites": [["Au", "1a", 0, 0, 0], ["Au", "1b", 0, 0, 0.5], ["Au", "1c", 0, 0.5, 0], ["Au", "1g", 0, 0.5, 0.5], ["Au", "2i", 0.4301, 0.2298, 0.2304], ["Au", "2i", 0.4468, 0.7437, 0.2521], ["F", "2i", 0.032, 0.8237, 0.8732], ["F", "2i", 0.1095, 0.7434, 0.5568], ["F", "2i", 0.0685, 0.8957, 0.341], ["F", "2i", 0.1865, 0.7847, 0.099], ["F", "2i", 0.2083, 0.412, 0.8447], ["F", "2i", 0.3233, 0.3207, 0.5947], ["F", "2i", 0.311, 0.4577, 0.3243], ["F", "2i", 0.385, 0.3808, 0.0896], ["F", "2i", 0.5264, 0.9168, 0.6337], ["F", "2i", 0.4515, 0.996, 0.8646]], "relaxed_in": "r²SCAN", "starting_structure": "a guess, made by putting other elements into another crystal's structure, and relaxing or resizing it with learned potentials"}, "ground_state": {"method": "r²SCAN", "program": "our DFT code", "energy_above_hull_meV_per_atom": 21, "magnetic_order": "ferrimagnetic"}, "notes_on_the_results": {"notes": ["The remaining notes are on the crystal's structure and ground state.", "The crystal's relaxation moved far from the starting structure.", "Its opposed Au moments are equal, as in an antiferromagnet, and it counts as ferrimagnetic only because no symmetry relates their sites.", "Without a U, the gap in r²SCAN of a compound with moments on an open d shell can be several times too narrow."]}, "run_times": {"this_property": ["Our DFT code, r²SCAN single point with density of states (28 atoms, 72 k-points, 480-point k-mesh for the density of states, spin-polarised): 6.9 min on 16 vCPUs (AMD EPYC)."]}}